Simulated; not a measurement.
{"material": "Im-3m Nb(100) on Pca2₁ HfO₂(100)", "family": "metals on semiconductors and insulators", "design": {"substrate": "HfO2 Pca2_1", "film": "Nb", "fit": 1}, "method": "One abrupt interface between two stoichiometric slabs in vacuum, at 0 K, with the film strained to the substrate. Each crystal was relaxed beforehand in r²SCAN+rVV10 in VASP. The learned potential PET-MAD ranked its faces and endings, and with D3 chose the arrangement, and but for a ferromagnet set the film's thinning and inner displacements and each slab's far face, which DFT holds as they are. r²SCAN+rVV10 in our DFT code (PAW, 480 eV, dipole correction) relaxed up to 6 Å on each side of the interface, and the same atoms of each slab alone, for up to three pairs of endings. The values are those of the pair with the highest work of separation less what its two cuts cost in the potential. Band edges are those of the unstrained bulk crystals in HSE06, plus any spin–orbit shift from r²SCAN in VASP, lined up by the atoms' potentials in each slab's middle, and followed to the interface along any field there.", "check_against_measurements": {"summary": "The barriers were compared with published measurements on 249 pairs, whatever face was measured and with a pair's two barriers related by its measured gap, and were 0.45 eV off for electrons and 0.53 for holes (root mean square), with the largest misses on wide gaps. Their differences between two substrates under one metal beat predicting none, though for electrons only narrowly without the gaps of over 5 eV, but those between two metals on one substrate didn't: they were 0.44 eV off against 0.38, though 70% of those measured at 0.2 eV or more had the right sign. The works were compared with those of 62 pairs, mostly from liquid drops on ceramics or glass and then raised by 28% (the median by which the solid metals' calculated surface energies exceed their liquids' measured surface tensions), and were 0.76 J/m² too high on average, most of all on nitrides, SiC and diamond, and their differences were worse than predicting none (1.04 against 0.54 J/m²). The dipole is unchecked. Where two metals' barriers were calculated to differ by 0.65 eV or more, the measured difference was typically a third of that, so a ranking of metals is the calculation's, and may not hold in real contacts. The 25 electron barriers that were calculated at 0.6 eV or less, with 1.5 eV or more for holes, were 0.5 eV too low on average. About a fifth of the library was added after this comparison: most of its magnets, ordered alloys and semimetals, every crystal of over 24 atoms, and those with Pr, Nd or a noble gas. Eleven electron barriers with those metals, seven of them Cr's, were then 0.77 eV off, or 0.43 without Cr on BN, which was 2.2 eV too low. Three more were stopped unfinished.", "properties": {"electron barrier": {"bar": "missed, with an error in a change of substrate of 0.63 eV, against a bar of 0.40 and 1.31 for predicting no change", "least_change_taken_as_resolved": "0.65 eV"}, "hole barrier": {"bar": "missed, with an error in a change of substrate of 0.80 eV, against a bar of 0.40 and 1.71 for predicting no change", "least_change_taken_as_resolved": "0.8 eV"}}, "failed": {"a barrier's change between two metals on one substrate": "an error of 0.44 eV, against a bar of 0.40 and 0.38 for predicting no change", "work of separation": "an error in a change of 1.04 J/m², against a bar of 0.45 and 0.54 for predicting no change"}}, "known_limit": "An outer plane is only partly filled on HfO₂(100) (which keeps O of a plane of O₂). Such a face's bare levels may be far from a real surface's, and so may the line-up where the crystals hardly bond. Against measurements of liquid metals on crystals with a gap, this method's works of separation did worse than predicting no change. They are those of ideal, clean faces, and can be many times the measured ones, above all on diamond, SiC and nitrides.", "warnings": ["Nothing tests whether the two crystals would react, or whether this interface could be grown. Other faces, endings or oxygen contents can give very different values."], "substrate": {"formula": "HfO2", "space_group": "Pca2_1", "lattice_lengths_A": [5.223, 5.015, 5.037], "face": "(100)", "cells_in_the_ending": 1, "outer_planes_before_relaxing": "O, O at 0.5 Å, Hf at 1.1 Å, Hf at 1.4 Å", "hse06_gap_eV": 6.04, "spin_orbit_coupling_included": true, "bare_ionisation_energy_eV": 8.76, "bare_electron_affinity_eV": 2.72}, "film": {"formula": "Nb", "space_group": "Im-3m", "lattice_lengths_A": [3.294, 3.294, 3.294], "face": "(100)", "cells_in_the_ending": 1, "outer_planes_before_relaxing": "Nb, Nb at 1.6 Å", "bare_work_function_eV": 3.97}, "fit": "5 cells of Nb(100) on 2 of HfO₂(100), with [012] along [011], in 50.5 Å² and 119 atoms; the film is strained by −3.3% and −3.7% in the plane and +4.0% along its normal", "values": {"electron_barrier_eV": 1.46, "hole_barrier_eV": 4.58, "work_of_separation_J_per_m2": 2.28, "shortest_distance_across_A": 2.05, "interface_dipole_eV": -0.2}, "standard_errors": {}, "definitions": {"electron_barrier_eV": "The substrate's conduction edge less the Fermi level.", "hole_barrier_eV": "The Fermi level less the substrate's valence edge.", "work_of_separation_J_per_m2": "The energy to part the interface into two relaxed slabs, with the film still strained.", "shortest_distance_across_A": "The shortest distance between an atom of the substrate and one of the film.", "interface_dipole_eV": "How far joining raises the film's levels against the substrate's, from where a common vacuum level puts them."}, "search": ["the learned potential PET-MAD, with D3's dispersion, relaxed 32 placings, and has a work of separation of 2.45 J/m² for this one", "HfO₂ ends, before relaxing and in one cell of its face, in O, O at 0.5 Å, Hf at 1.1 Å, Hf at 1.4 Å"], "other_endings": [], "bonding": "shortest distance across 2.05 Å (Nb–O, the film's atom first); contacts within 1.17 times their covalent radii and 0.7 Å of both atoms' shortest: Nb–O 11.9 per nm² at 2.05–2.27 Å", "structure": {"cell_A": [[5.015, 5.037, 0.0], [-5.015, 5.037, 0.0], [0.0, 0.0, 43.2]], "symbols": "O O Hf Hf O O O O Hf Hf O O O O Hf Hf O O O O Hf Hf O O O O Hf Hf O O O O Hf Hf O O O O Hf Hf O O O O Hf Hf O O O O Hf Hf O O O O Hf Hf O O O O Hf Hf O O O O Hf Hf O O O O Hf Hf O O O O Hf Hf O O Nb Nb Nb Nb Nb Nb Nb Nb Nb Nb Nb Nb Nb Nb Nb Nb Nb Nb Nb Nb Nb Nb Nb Nb Nb Nb Nb Nb Nb Nb Nb Nb Nb Nb Nb", "substrate_atoms": 84, "positions_from_the_learned_potential_A": [[0.01, 8.85, 6.73], [-2.55, 6.16, 6.92], [1.2, 2.53, 7.67], [-1.22, 4.99, 7.85], [2.72, 3.43, 8.54], [0.08, 1.29, 8.78], [0.11, 3.79, 9.32], [-2.28, 5.88, 9.66], [-1.2, 7.55, 10.26], [-3.84, 5.01, 10.58], [2.18, 3.27, 11.16], [-0.18, 6.3, 11.58], [-0.19, 8.81, 11.88], [-2.87, 5.73, 12.37], [1.17, 2.52, 12.89], [-1.17, 5.04, 13.23], [2.87, 3.21, 13.75], [0.2, 1.26, 14.28], [0.2, 3.78, 14.44], [-2.15, 5.73, 14.98], [-1.17, 7.56, 15.5], [-3.85, 5.04, 15.84], [2.15, 3.21, 16.36], [-0.2, 6.3, 16.9], [-0.2, 8.82, 17.06], [-2.87, 5.73, 17.59], [1.17, 2.52, 18.11], [-1.17, 5.04, 18.45], [2.87, 3.21, 18.97], [0.18, 1.25, 19.46], [0.23, 3.77, 19.76], [-2.18, 5.81, 20.23], [-1.18, 7.56, 20.74], [-3.83, 5.04, 21.04], [2.32, 3.41, 21.92], [-0.16, 6.31, 22.1], [-0.15, 8.82, 22.46], [-2.8, 5.8, 22.88], [0.87, 2.22, 23.45], [-1.08, 5.14, 23.71], [2.4, 2.99, 24.64], [-0.3, 0.86, 24.42], [0.01, 3.82, 6.73], [2.46, 6.16, 6.92], [1.2, 7.57, 7.67], [3.79, 4.99, 7.85], [-2.29, 3.43, 8.54], [0.08, 6.32, 8.78], [0.11, 8.83, 9.32], [2.74, 5.88, 9.66], [-1.2, 2.52, 10.26], [1.18, 5.01, 10.58], [-2.84, 3.27, 11.16], [-0.18, 1.26, 11.58], [-0.19, 3.77, 11.88], [2.15, 5.73, 12.37], [1.17, 7.56, 12.89], [3.85, 5.04, 13.23], [-2.15, 3.21, 13.75], [0.2, 6.3, 14.28], [0.2, 8.82, 14.44], [2.87, 5.73, 14.98], [-1.17, 2.52, 15.5], [1.17, 5.04, 15.84], [-2.87, 3.21, 16.36], [-0.2, 1.26, 16.9], [-0.2, 3.78, 17.06], [2.15, 5.73, 17.59], [1.17, 7.56, 18.11], [3.85, 5.04, 18.45], [-2.15, 3.21, 18.97], [0.18, 6.29, 19.53], [0.19, 8.81, 19.75], [2.82, 5.75, 20.25], [-1.18, 2.5, 20.69], [1.15, 5.05, 21.1], [-2.81, 3.27, 21.63], [-0.1, 1.29, 21.92], [-0.2, 3.78, 22.46], [2.15, 5.85, 22.95], [1.3, 7.64, 23.37], [3.4, 4.51, 23.66], [-2.38, 3.66, 24.4], [-0.02, 6.68, 24.69], [-2.28, 4.32, 36.47], [-0.27, 5.34, 34.87], [-1.27, 7.35, 33.18], [-0.27, 5.34, 31.46], [-1.29, 7.37, 29.75], [-0.34, 5.33, 28.11], [-1.25, 7.54, 26.26], [0.73, 3.32, 36.47], [2.74, 4.33, 34.87], [1.73, 6.34, 33.18], [2.74, 4.33, 31.46], [1.71, 6.33, 29.78], [2.72, 4.36, 28.14], [1.38, 6.18, 26.35], [1.73, 6.34, 36.47], [-1.27, 2.31, 34.87], [-2.28, 4.33, 33.18], [-1.27, 2.32, 31.46], [-2.28, 4.31, 29.75], [-1.27, 2.27, 28.03], [-2.28, 4.12, 26.44], [-0.27, 0.29, 36.47], [-3.28, 6.34, 34.87], [0.73, 3.32, 33.18], [-3.28, 6.35, 31.46], [0.74, 3.3, 29.77], [-3.26, 6.35, 27.98], [0.98, 3.45, 26.31], [-1.28, 7.35, 36.47], [0.73, 8.36, 34.87], [-0.27, 0.3, 33.18], [0.73, 8.36, 31.46], [-0.26, 0.33, 29.74], [0.74, 8.33, 28.08], [-0.3, 0.33, 26.38]], "relaxed_positions_A": [[0.01, 8.85, 6.73], [-2.55, 6.16, 6.92], [1.2, 2.53, 7.67], [-1.22, 4.99, 7.85], [2.72, 3.43, 8.54], [0.08, 1.29, 8.78], [0.11, 3.79, 9.32], [-2.28, 5.88, 9.66], [-1.2, 7.55, 10.26], [-3.84, 5.01, 10.58], [2.18, 3.27, 11.16], [-0.18, 6.3, 11.58], [-0.19, 8.81, 11.88], [-2.87, 5.73, 12.37], [1.17, 2.52, 12.89], [-1.17, 5.04, 13.23], [2.87, 3.21, 13.75], [0.2, 1.26, 14.28], [0.2, 3.78, 14.44], [-2.15, 5.73, 14.98], [-1.17, 7.56, 15.5], [-3.85, 5.04, 15.84], [2.15, 3.21, 16.36], [-0.2, 6.3, 16.9], [-0.2, 8.82, 17.06], [-2.87, 5.73, 17.59], [1.17, 2.52, 18.11], [-1.17, 5.04, 18.45], [2.87, 3.21, 18.97], [0.19, 1.25, 19.43], [0.23, 3.77, 19.72], [-2.16, 5.78, 20.2], [-1.17, 7.55, 20.77], [-3.79, 5.01, 21.08], [2.31, 3.38, 21.85], [-0.14, 6.28, 22.05], [-0.14, 8.79, 22.48], [-2.77, 5.79, 22.83], [0.9, 2.24, 23.41], [-1.04, 5.08, 23.7], [2.44, 2.96, 24.59], [-0.26, 0.89, 24.43], [0.01, 3.82, 6.73], [2.46, 6.16, 6.92], [1.2, 7.57, 7.67], [3.79, 4.99, 7.85], [-2.29, 3.43, 8.54], [0.08, 6.32, 8.78], [0.11, 8.83, 9.32], [2.74, 5.88, 9.66], [-1.2, 2.52, 10.26], [1.18, 5.01, 10.58], [-2.84, 3.27, 11.16], [-0.18, 1.26, 11.58], [-0.19, 3.77, 11.88], [2.15, 5.73, 12.37], [1.17, 7.56, 12.89], [3.85, 5.04, 13.23], [-2.15, 3.21, 13.75], [0.2, 6.3, 14.28], [0.2, 8.82, 14.44], [2.87, 5.73, 14.98], [-1.17, 2.52, 15.5], [1.17, 5.04, 15.84], [-2.87, 3.21, 16.36], [-0.2, 1.26, 16.9], [-0.2, 3.78, 17.06], [2.15, 5.73, 17.59], [1.17, 7.56, 18.11], [3.85, 5.04, 18.45], [-2.15, 3.21, 18.97], [0.19, 6.29, 19.48], [0.19, 8.81, 19.74], [2.84, 5.75, 20.2], [-1.15, 2.5, 20.71], [1.18, 5.03, 21.09], [-2.82, 3.22, 21.61], [-0.12, 1.24, 21.9], [-0.22, 3.74, 22.38], [2.16, 5.82, 22.89], [1.3, 7.58, 23.4], [3.44, 4.54, 23.7], [-2.4, 3.68, 24.36], [-0.06, 6.67, 24.64], [-2.3, 4.32, 36.47], [-0.29, 5.34, 34.88], [-1.3, 7.35, 33.18], [-0.29, 5.34, 31.47], [-1.3, 7.36, 29.73], [-0.38, 5.29, 28.09], [-1.29, 7.54, 26.24], [0.71, 3.32, 36.47], [2.71, 4.33, 34.88], [1.71, 6.34, 33.18], [2.71, 4.33, 31.47], [1.69, 6.33, 29.78], [2.72, 4.36, 28.13], [1.29, 6.15, 26.34], [1.71, 6.34, 36.47], [-1.3, 2.31, 34.88], [-2.3, 4.33, 33.18], [-1.3, 2.32, 31.47], [-2.29, 4.31, 29.76], [-1.28, 2.26, 28.1], [-2.33, 4.06, 26.41], [-0.3, 0.29, 36.47], [-3.3, 6.34, 34.88], [0.71, 3.32, 33.18], [-3.3, 6.35, 31.47], [0.74, 3.31, 29.77], [-3.27, 6.32, 27.97], [0.98, 3.48, 26.25], [-1.3, 7.35, 36.47], [0.71, 8.36, 34.88], [-0.29, 0.3, 33.18], [0.71, 8.36, 31.47], [-0.28, 0.31, 29.78], [0.72, 8.33, 28.11], [-0.27, 0.3, 26.39]], "largest_force_eV_per_A": 0.022}, "run_times": ["structure search with the learned potential PET-MAD and D3 (119 atoms): 280 s on 16 vCPUs (AMD EPYC).", "r²SCAN+rVV10 potentials and edges of a bulk crystal in our DFT code (12 atoms): 10 s on 16 vCPUs (Intel Xeon).", "HSE06 band edges of a bulk crystal in our DFT code (12 atoms): 11 s on 16 vCPUs (AMD EPYC).", "r²SCAN+rVV10 relaxation of a slab in our DFT code, 3 runs (35 to 119 atoms): 23 to 400 s each on 16 vCPUs (AMD EPYC, Intel Xeon).", "r²SCAN+rVV10 single point of a slab in our DFT code (119 atoms): 282 s on 60 vCPUs (AMD EPYC).", "r²SCAN+rVV10 single point of a slab in our DFT code (84 atoms): 162 s on 16 vCPUs (AMD EPYC).", "r²SCAN+rVV10 single point of a slab in our DFT code (35 atoms): 73 s on 16 vCPUs (AMD EPYC)."]}